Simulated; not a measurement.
{"series": "A film of ZrO₂, 8 cation planes thick, at the polar bulk's lattice, between Ru(0001) electrodes", "what_changes": "the film's phase, on a face of the fluorite's cube", "about": "These values are gathered from the members' own records, and the series may have further members that aren't given here. A pair of members is compared in the methods that have both. The methods disagree on it if two put it in opposite orders, each by more than any stated margin, and it's otherwise too close to tell if one is within that margin. Signs are counted likewise. A percentage is null where the mean size is within the margin. Agreement between methods doesn't show that they're right.", "quantities": [{"quantity": "the mean of the two faces' electron barriers, with HSE06's band edges, in eV", "methods_and_checks": ["Each is a shorted, periodic stack at 0 K, relaxed in r²SCAN+rVV10 in VASP from one domain, with interfaces that the learned potential PET-MAD proposed. The other methods are single points on that structure. The electrodes are strained onto the film, by amounts and in cells that can differ between members. An alloy is one ordered arrangement. A stack with an electrode of pure Fe, Co or Ni has collinear spin, and any other has no spin, even if it's magnetic. A barrier is the distance from the Fermi level to the film's band edge, extrapolated to its outermost cations along the straight line of the electrostatic potential at its middle's atoms, whose slope is the field. In a polar (001) fluorite that line is fitted with a tail from each face, which falls to 31% a plane, so its field is the one that the middle would have without the faces' distortions. The values with HSE06's edges are r²SCAN+rVV10's, moved by HSE06's shift of the edge in the film's bulk, so for one bulk their changes are r²SCAN+rVV10's own. These ideal interfaces miss our marks against measured ones, which are rough, oxidised and full of defects. Our 52 barriers with HSE06's edges are a mean of 0.6 eV (28%) off, counting three that we couldn't calculate as wholly wrong, and their changes between electrodes 0.47 eV (94%), with 71% of signs right. In GaN the Fermi level always came out too near the valence band, by up to 1.2 eV. In our own tests, HSE06 in the whole stack differed from its edges alone by a mean of 0.15 eV, and by up to 0.7 (25%). An electrode twice as thick moved two stacks' barriers by up to 0.07 eV (3%), and Quantum ESPRESSO matched VASP's PBEsol barriers to a mean of 0.01 eV (under 1%). Faces of nearly the same energy can have very different barriers, and the search can miss a lower one. Between HfO₂, Hf₀.₅Zr₀.₅O₂ and ZrO₂ on one electrode, beyond the usual shift between those films, 30% of the barriers differed by over 0.25 eV (14% of their mean), and the worst by 2.5 eV, which can reverse the change on switching. So such a difference may come from the face that was found, and not from the film or electrode."], "members": [{"member": "monoclinic (P2₁/c)", "HSE06's edges on r²SCAN+rVV10's line-up": 1.52}, {"member": "polar (Pca2₁)", "HSE06's edges on r²SCAN+rVV10's line-up": 2.53}]}, {"quantity": "the mean of the two faces' electron barriers, in eV", "methods_and_checks": ["Each is a shorted, periodic stack at 0 K, relaxed in r²SCAN+rVV10 in VASP from one domain, with interfaces that the learned potential PET-MAD proposed. The other methods are single points on that structure. The electrodes are strained onto the film, by amounts and in cells that can differ between members. An alloy is one ordered arrangement. A stack with an electrode of pure Fe, Co or Ni has collinear spin, and any other has no spin, even if it's magnetic. A barrier is the distance from the Fermi level to the film's band edge, extrapolated to its outermost cations along the straight line of the electrostatic potential at its middle's atoms, whose slope is the field. In a polar (001) fluorite that line is fitted with a tail from each face, which falls to 31% a plane, so its field is the one that the middle would have without the faces' distortions. These ideal interfaces miss our marks against measured ones, which are rough, oxidised and full of defects. Our 52 barriers with HSE06's edges are a mean of 0.6 eV (28%) off, counting three that we couldn't calculate as wholly wrong, and their changes between electrodes 0.47 eV (94%), with 71% of signs right. In GaN the Fermi level always came out too near the valence band, by up to 1.2 eV. In our own tests, HSE06 in the whole stack differed from its edges alone by a mean of 0.15 eV, and by up to 0.7 (25%). An electrode twice as thick moved two stacks' barriers by up to 0.07 eV (3%), and Quantum ESPRESSO matched VASP's PBEsol barriers to a mean of 0.01 eV (under 1%). Faces of nearly the same energy can have very different barriers, and the search can miss a lower one. Between HfO₂, Hf₀.₅Zr₀.₅O₂ and ZrO₂ on one electrode, beyond the usual shift between those films, 30% of the barriers differed by over 0.25 eV (14% of their mean), and the worst by 2.5 eV, which can reverse the change on switching. So such a difference may come from the face that was found, and not from the film or electrode."], "members": [{"member": "monoclinic (P2₁/c)", "r²SCAN+rVV10": 1.13, "PBEsol": 0.92, "LDA": 0.88, "RPBE": 1.0, "TASK": 1.46}, {"member": "polar (Pca2₁)", "r²SCAN+rVV10": 2.12, "PBEsol": 1.83, "LDA": 1.79, "RPBE": 1.89, "TASK": 2.46}], "agreement": {"margin": 0.05, "all methods": {"on_each_member's_sign": {"agree": 2, "disagree": 0}, "on_each_pair's_order": {"agree": 1, "disagree": 0}}, "PBEsol against r²SCAN+rVV10": {"on_each_member's_sign": {"agree": 2, "disagree": 0}, "on_each_pair's_order": {"agree": 1, "disagree": 0}, "mean_difference": -0.25, "mean_absolute_difference_as_percent_of_the_mean_size": 15.4, "mean_absolute_difference_in_changes_between_members_as_percent_of_their_mean_size": 8.1}, "LDA against r²SCAN+rVV10": {"on_each_member's_sign": {"agree": 2, "disagree": 0}, "on_each_pair's_order": {"agree": 1, "disagree": 0}, "mean_difference": -0.29, "mean_absolute_difference_as_percent_of_the_mean_size": 17.8, "mean_absolute_difference_in_changes_between_members_as_percent_of_their_mean_size": 8.1}, "RPBE against r²SCAN+rVV10": {"on_each_member's_sign": {"agree": 2, "disagree": 0}, "on_each_pair's_order": {"agree": 1, "disagree": 0}, "mean_difference": -0.18, "mean_absolute_difference_as_percent_of_the_mean_size": 11.1, "mean_absolute_difference_in_changes_between_members_as_percent_of_their_mean_size": 10.1}, "TASK against r²SCAN+rVV10": {"on_each_member's_sign": {"agree": 2, "disagree": 0}, "on_each_pair's_order": {"agree": 1, "disagree": 0}, "mean_difference": 0.335, "mean_absolute_difference_as_percent_of_the_mean_size": 20.6, "mean_absolute_difference_in_changes_between_members_as_percent_of_their_mean_size": 1.0}}}]}